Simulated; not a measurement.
{"material": "P6₃/mmc Cr₂AlC(0001) on R3m InSe(0001)", "family": "metals on semiconductors and insulators", "design": {"substrate": "InSe R3m", "film": "Cr2AlC", "fit": 1}, "method": "One abrupt interface between two stoichiometric slabs in vacuum, at 0 K, with the film strained to the substrate. Indices are on the axes of each space group's standard setting. Each crystal was relaxed beforehand in r²SCAN+rVV10 in VASP. The learned potential PET-MAD ranked its faces and endings, and with D3 chose the arrangement, and but for magnetic metals and some other magnets set the film's thinning and inner displacements and each slab's far face, which DFT holds as they are. r²SCAN+rVV10 in our DFT code (PAW, 480 eV, dipole correction) relaxed up to 6 Å on each side of the interface, and the same atoms of each slab alone, for up to three pairs of endings. The values are those of the pair with the highest work of separation less the cost of its two cuts, which is the potential's less what the bare slabs gain in DFT. Band edges are those of the unstrained bulk crystals in HSE06, plus any spin–orbit shift from r²SCAN in VASP, lined up by the atoms' potentials in each slab's middle, and followed to the interface along any field there.", "check_against_measurements": {"summary": "The barriers were compared with published measurements on 249 pairs, whatever face was measured and with a pair's two barriers related by its measured gap, and were 0.45 eV off for electrons and 0.53 for holes (root mean square), with the largest misses on wide gaps. Their differences between two substrates under one metal beat predicting none, though for electrons only narrowly without the gaps of over 5 eV, but those between two metals on one substrate didn't: they were 0.44 eV off against 0.38, though 70% of those measured at 0.2 eV or more had the right sign. The works were compared with those of 62 pairs, mostly from liquid drops on ceramics or glass and then raised by 28% (the median by which the solid metals' calculated surface energies exceed their liquids' measured surface tensions), and were 0.76 J/m² too high on average, most of all on nitrides, SiC and diamond, and their differences were worse than predicting none (1.04 against 0.54 J/m²). The dipole is unchecked. Where two metals' barriers were calculated to differ by 0.65 eV or more, the measured difference was typically a third of that, so a ranking of metals is the calculation's, and may not hold in real contacts. The 25 electron barriers that were calculated at 0.6 eV or less, with 1.5 eV or more for holes, were 0.5 eV too low on average. About a fifth of the library was added after this comparison: most of its magnets, ordered alloys and semimetals, every crystal of over 24 atoms, and those with Pr, Nd or a noble gas. Eleven electron barriers with those metals, seven of them Cr's, were then 0.77 eV off, or 0.43 without Cr on BN, which was 2.2 eV too low. Three more were stopped unfinished.", "properties": {"electron barrier": {"bar": "missed, with an error in a change of substrate of 0.63 eV, against a bar of 0.40 and 1.31 for predicting no change", "least_change_taken_as_resolved": "0.65 eV"}, "hole barrier": {"bar": "missed, with an error in a change of substrate of 0.80 eV, against a bar of 0.40 and 1.71 for predicting no change", "least_change_taken_as_resolved": "0.8 eV"}}, "failed": {"a barrier's change between two metals on one substrate": "an error of 0.44 eV, against a bar of 0.40 and 0.38 for predicting no change", "work of separation": "an error in a change of 1.04 J/m², against a bar of 0.45 and 0.54 for predicting no change"}}, "known_limit": "Against measurements of liquid metals on crystals with a gap, this method's works of separation did worse than predicting no change. They are those of ideal, clean faces, and can be many times the measured ones, above all on diamond, SiC and nitrides. Our DFT code often warns that a k-mesh, which is shifted off Γ, lacks the crystal's symmetry. For 107 bulk crystals with that warning, the HSE06 gaps were within 0.1 eV of VASP's. Its effect on the slabs is untested.", "warnings": ["Cr₂AlC is taken to have no magnetic order, and so has no spin here, whether or not r²SCAN would give it a moment.", "Nothing tests how far the two crystals would react in time, or whether this interface could be grown. Other faces, endings or oxygen contents can give very different values."], "caution": "Some of these results are doubtful; see the notes after them.", "substrate": {"formula": "InSe", "space_group": "R3m", "lattice_lengths_A": [4.022, 4.022, 25.297], "face": "(0001)", "cells_in_the_ending": 1, "outer_planes_before_relaxing": "Se, In at 1.3 Å", "on_the_relaxed_bare_face": "each element's outermost atom lies at a depth of 0.0 Å for Se and 1.3 Å for In", "hse06_gap_eV": 1.12, "r2scan_rvv10_gap_without_spin_orbit_coupling_eV": 0.8, "spin_orbit_coupling_included": true, "bare_ionisation_energy_eV": 5.68, "bare_electron_affinity_eV": 4.55}, "film": {"formula": "Cr2AlC", "space_group": "P6_3/mmc", "lattice_lengths_A": [2.824, 2.824, 12.603], "face": "(0001)", "cells_in_the_ending": 1, "outer_planes_before_relaxing": "Cr, C at 1.1 Å, Cr at 2.1 Å", "on_the_relaxed_bare_face": "each element's outermost atom lies at a depth of 0.0 Å for Cr, 1.0 Å for C and 4.2 Å for Al", "note": "The lattice lengths are the unstrained crystal's, and the bare levels the strained film's.", "bare_work_function_eV": 4.78}, "fit": "19 cells of Cr₂AlC(0001) on 9 of InSe(0001), with [8-1-70] along [1-210], in 126.1 Å² and 260 atoms; the film is strained by −2.0% and −2.0% in the plane and +0.9% along its normal", "values": {"electron_barrier_eV": 0.73, "hole_barrier_eV": 0.39, "work_of_separation_J_per_m2": 1.77, "shortest_distance_across_A": 2.3, "interface_dipole_eV": -0.5}, "standard_errors": {}, "definitions": {"electron_barrier_eV": "The substrate's conduction edge less the Fermi level.", "hole_barrier_eV": "The Fermi level less the substrate's valence edge.", "work_of_separation_J_per_m2": "The energy to part the interface into two relaxed slabs, with the film still strained.", "shortest_distance_across_A": "The shortest distance between an atom of the substrate and one of the film.", "interface_dipole_eV": "How far joining raises the film's levels against the substrate's, from where a common vacuum level puts them."}, "search": ["the learned potential PET-MAD, with D3's dispersion, relaxed 32 placings of 2 pairs of endings, and has a work of separation of 1.67 J/m² for this one", "InSe ends, before relaxing and in one cell of its face, in Se, In at 1.3 Å", "Cr₂AlC ends, before relaxing and in one cell of its face, in Cr, C at 1.1 Å, Cr at 2.1 Å"], "other_endings": ["in the same DFT with Cr₂AlC ending in Al, Cr at 2.1 Å, which ranks 1.45 J/m² behind: electron barrier −0.02 eV, hole barrier 1.15 eV, dipole −0.07 eV and work of separation 0.27 J/m², with a bare work function of 4.46 eV for Cr₂AlC and Al–Se nearest across (its joined cell's furthest atom, of Al, moved 0.05 Å; less sure, for charge in r²SCAN's own bands and a negative barrier)"], "bonding": "shortest distance across 2.30 Å (Cr–Se, the film's atom first); contacts within 1.17 times their covalent radii and 0.7 Å of both atoms' shortest: Cr–Se 19.0 per nm² at 2.30–2.66 Å, Cr–In 4.8 per nm² at 2.75–3.03 Å", "structure": {"cell_A": [[12.066, 0.0, 0.0], [-6.033, 10.449, 0.0], [0.0, 0.0, 48.0]], "symbols": "Se In In Se Se In In Se Se In In Se Se In In Se Se In In Se Se In In Se Se In In Se Se In In Se Se In In Se Se In In Se Se In In Se Se In In Se Se In In Se Se In In Se Se In In Se Se In In Se Se In In Se Se In In Se Se In In Se Se In In Se Se In In Se Se In In Se Se In In Se Se In In Se Se In In Se Se In In Se Se In In Se Al Cr C Cr Al Cr C Cr Al Cr C Cr Al Cr C Cr Al Cr C Cr Al Cr C Cr Al Cr C Cr Al Cr C Cr Al Cr C Cr Al Cr C Cr Al Cr C Cr Al Cr C Cr Al Cr C Cr Al Cr C Cr Al Cr C Cr Al Cr C Cr Al Cr C Cr Al Cr C Cr Al Cr C Cr Al Cr C Cr Al Cr C Cr Al Cr C Cr Al Cr C Cr Al Cr C Cr Al Cr C Cr Al Cr C Cr Al Cr C Cr Al Cr C Cr Al Cr C Cr Al Cr C Cr Al Cr C Cr Al Cr C Cr Al Cr C Cr Al Cr C Cr Al Cr C Cr Al Cr C Cr Al Cr C Cr Al Cr C Cr", "substrate_atoms": 108, "positions_from_the_learned_potential_A": [[2.02, 3.49, 6.5], [0.0, 2.33, 7.78], [-0.0, 2.32, 10.57], [4.02, 0.0, 11.84], [-0.0, 2.32, 14.95], [2.01, 1.16, 16.22], [2.01, 1.16, 19.0], [0.0, 2.32, 20.28], [2.01, 1.16, 23.38], [-0.02, 0.03, 24.68], [10.25, 2.24, 27.11], [2.32, 0.2, 28.37], [0.0, 6.97, 6.5], [-2.01, 5.81, 7.78], [-2.01, 5.81, 10.57], [2.01, 3.48, 11.84], [-2.01, 5.81, 14.95], [0.0, 4.64, 16.22], [0.0, 4.64, 19.0], [-2.01, 5.81, 20.28], [-0.0, 4.64, 23.38], [-2.01, 3.55, 24.58], [-2.07, 5.85, 26.8], [-0.05, 5.56, 28.85], [4.03, 0.01, 6.5], [-4.02, 9.29, 7.78], [-4.02, 9.29, 10.57], [0.0, 6.97, 11.84], [-4.02, 9.29, 14.95], [-2.01, 8.13, 16.22], [-2.01, 8.13, 19.0], [-4.02, 9.29, 20.28], [-2.01, 8.13, 23.38], [-4.04, 7.01, 24.78], [6.66, 8.88, 26.9], [-0.41, 8.74, 28.83], [6.04, 3.49, 6.5], [4.03, 2.33, 7.78], [4.02, 2.32, 10.57], [8.04, 0.0, 11.84], [4.02, 2.32, 14.95], [6.03, 1.16, 16.22], [6.03, 1.16, 19.0], [4.02, 2.32, 20.28], [6.03, 1.16, 23.38], [-2.01, 10.43, 24.49], [0.87, 2.58, 28.23], [5.98, 1.82, 28.7], [4.03, 6.97, 6.5], [2.02, 5.81, 7.78], [2.01, 5.81, 10.57], [6.03, 3.48, 11.84], [2.01, 5.81, 14.95], [4.02, 4.64, 16.22], [4.02, 4.64, 19.0], [2.01, 5.81, 20.28], [4.02, 4.64, 23.38], [1.96, 3.47, 24.79], [2.09, 5.77, 26.68], [3.45, 3.78, 28.83], [8.05, 0.01, 6.5], [0.0, 9.29, 7.78], [0.0, 9.29, 10.57], [4.02, 6.97, 11.84], [-0.0, 9.29, 14.95], [2.01, 8.13, 16.22], [2.01, 8.13, 19.0], [0.0, 9.29, 20.28], [2.01, 8.13, 23.38], [0.02, 6.96, 24.75], [4.6, 0.13, 27.16], [2.66, 7.58, 28.81], [-2.01, 3.49, 6.5], [8.05, 2.33, 7.78], [8.04, 2.32, 10.57], [12.07, 0.0, 11.84], [8.04, 2.32, 14.95], [10.06, 1.16, 16.22], [10.06, 1.16, 19.0], [8.04, 2.32, 20.28], [10.06, 1.16, 23.38], [2.02, 10.42, 24.78], [6.26, 4.18, 27.3], [5.19, 10.45, 28.95], [-4.02, 6.97, 6.5], [6.04, 5.81, 7.78], [6.03, 5.81, 10.57], [10.06, 3.48, 11.84], [6.03, 5.81, 14.95], [8.04, 4.64, 16.22], [8.04, 4.64, 19.0], [6.03, 5.81, 20.28], [8.04, 4.64, 23.38], [6.03, 3.48, 24.57], [5.41, 6.71, 28.38], [8.67, 3.95, 28.85], [0.0, 0.01, 6.5], [4.03, 9.29, 7.78], [4.02, 9.29, 10.57], [8.04, 6.97, 11.84], [4.02, 9.29, 14.95], [6.03, 8.13, 16.22], [6.03, 8.13, 19.0], [4.02, 9.29, 20.28], [6.03, 8.13, 23.38], [4.04, 6.96, 24.73], [8.31, 0.13, 28.17], [-3.75, 7.08, 28.95], [7.8, 2.57, 41.5], [9.38, 2.74, 39.31], [8.74, 1.28, 38.23], [7.79, 2.56, 37.13], [9.38, 2.75, 35.04], [7.78, 2.55, 32.94], [8.73, 1.28, 31.83], [9.37, 2.76, 30.79], [0.49, 3.12, 41.5], [2.08, 3.29, 39.31], [1.44, 1.83, 38.23], [0.49, 3.11, 37.13], [2.08, 3.3, 35.02], [0.49, 3.1, 32.92], [1.43, 1.82, 31.8], [2.09, 3.3, 30.78], [-2.05, 4.22, 41.5], [-0.46, 4.39, 39.31], [-1.1, 2.93, 38.23], [-2.05, 4.21, 37.13], [-0.46, 4.4, 35.03], [-2.03, 4.21, 32.95], [-1.1, 2.9, 31.84], [-0.45, 4.4, 30.8], [7.48, 5.32, 41.5], [-3.0, 5.49, 39.31], [8.43, 4.03, 38.23], [7.47, 5.31, 37.13], [-3.0, 5.5, 35.04], [7.47, 5.3, 32.95], [8.44, 4.02, 31.9], [-3.04, 5.51, 30.75], [5.26, 3.67, 41.5], [6.84, 3.84, 39.31], [6.2, 2.38, 38.23], [5.25, 3.66, 37.13], [6.84, 3.84, 35.03], [5.26, 3.67, 32.91], [6.2, 2.4, 31.82], [6.92, 3.84, 30.74], [2.72, 4.77, 41.5], [4.3, 4.94, 39.31], [3.66, 3.48, 38.23], [2.71, 4.76, 37.13], [4.3, 4.94, 35.03], [2.7, 4.79, 32.92], [3.66, 3.49, 31.88], [4.29, 4.92, 30.76], [0.18, 5.87, 41.5], [1.76, 6.04, 39.31], [1.12, 4.58, 38.23], [0.17, 5.86, 37.13], [1.76, 6.05, 35.02], [0.18, 5.87, 32.91], [1.13, 4.58, 31.82], [1.73, 6.1, 30.64], [-2.36, 6.96, 41.5], [-0.78, 7.14, 39.31], [-1.42, 5.68, 38.23], [-2.37, 6.96, 37.13], [-0.76, 7.15, 35.03], [-2.31, 6.96, 32.96], [-1.42, 5.67, 31.83], [-0.76, 7.14, 30.68], [7.16, 8.06, 41.5], [-3.32, 8.24, 39.31], [8.11, 6.78, 38.23], [7.16, 8.06, 37.13], [-3.31, 8.25, 35.04], [7.16, 8.07, 32.99], [8.13, 6.79, 31.96], [-3.34, 8.23, 30.88], [4.62, 9.16, 41.5], [6.2, 9.34, 39.31], [5.57, 7.88, 38.23], [4.62, 9.16, 37.13], [6.19, 9.35, 35.04], [4.58, 9.13, 32.95], [5.59, 7.87, 31.87], [6.17, 9.37, 30.83], [4.94, 6.42, 41.5], [6.52, 6.59, 39.31], [5.89, 5.13, 38.23], [4.93, 6.41, 37.13], [6.52, 6.59, 35.04], [4.94, 6.4, 32.92], [5.91, 5.14, 31.79], [6.6, 6.64, 30.8], [2.4, 7.52, 41.5], [3.98, 7.69, 39.31], [3.35, 6.23, 38.23], [2.39, 7.51, 37.13], [3.97, 7.69, 35.03], [2.39, 7.51, 32.89], [3.35, 6.23, 31.81], [3.99, 7.67, 30.77], [-0.14, 8.61, 41.5], [1.44, 8.79, 39.31], [0.81, 7.33, 38.23], [-0.15, 8.61, 37.13], [1.45, 8.79, 35.02], [-0.11, 8.61, 32.92], [0.8, 7.34, 31.76], [1.42, 8.79, 30.57], [-2.68, 9.71, 41.5], [-1.1, 9.89, 39.31], [-1.73, 8.43, 38.23], [-2.69, 9.71, 37.13], [-1.08, 9.9, 35.02], [-2.66, 9.75, 32.94], [-1.72, 8.43, 31.87], [-1.08, 9.85, 30.79], [0.81, 0.37, 41.5], [2.39, 0.54, 39.31], [-4.27, 9.53, 38.23], [0.81, 0.36, 37.13], [2.4, 0.55, 35.04], [0.82, 0.39, 32.97], [-4.28, 9.55, 31.88], [2.37, 0.51, 30.73], [10.34, 1.47, 41.5], [-0.15, 1.64, 39.31], [11.28, 0.18, 38.23], [10.33, 1.46, 37.13], [-0.15, 1.65, 35.04], [10.32, 1.46, 32.96], [11.28, 0.17, 31.94], [-0.19, 1.58, 30.75], [2.08, 10.26, 41.5], [3.66, 10.44, 39.31], [3.03, 8.98, 38.23], [2.08, 10.26, 37.13], [3.65, 10.44, 35.03], [2.06, 10.24, 32.9], [3.02, 8.97, 31.79], [9.72, 0.01, 30.79], [5.58, 0.92, 41.5], [7.16, 1.09, 39.31], [0.49, 10.08, 38.23], [5.57, 0.91, 37.13], [7.15, 1.09, 35.02], [5.56, 0.92, 32.89], [0.49, 10.09, 31.79], [7.15, 1.11, 30.74], [3.03, 2.02, 41.5], [4.62, 2.19, 39.31], [3.98, 0.73, 38.23], [3.03, 2.01, 37.13], [4.62, 2.19, 35.02], [3.03, 2.0, 32.9], [3.97, 0.76, 31.74], [4.63, 2.26, 30.68]], "relaxed_positions_A": [[2.02, 3.49, 6.5], [0.0, 2.33, 7.78], [0.0, 2.32, 10.57], [4.02, 0.0, 11.84], [0.0, 2.32, 14.95], [2.01, 1.16, 16.22], [2.01, 1.16, 19.0], [0.0, 2.32, 20.28], [2.01, 1.16, 23.38], [-0.03, 0.04, 24.7], [10.39, 2.29, 27.04], [2.4, 0.27, 28.32], [0.0, 6.97, 6.5], [-2.01, 5.81, 7.78], [-2.01, 5.81, 10.57], [2.01, 3.48, 11.84], [-2.01, 5.81, 14.95], [0.0, 4.64, 16.22], [0.0, 4.64, 19.0], [-2.01, 5.81, 20.28], [0.0, 4.64, 23.38], [-2.02, 3.55, 24.56], [-2.09, 5.87, 26.82], [-0.06, 5.56, 28.89], [4.03, 0.01, 6.5], [-4.02, 9.29, 7.78], [-4.02, 9.29, 10.57], [0.0, 6.97, 11.84], [-4.02, 9.29, 14.95], [-2.01, 8.13, 16.22], [-2.01, 8.13, 19.0], [-4.02, 9.29, 20.28], [-2.01, 8.13, 23.38], [-4.05, 7.0, 24.76], [6.76, 8.94, 26.94], [-0.38, 8.74, 28.94], [6.04, 3.49, 6.5], [4.03, 2.33, 7.78], [4.02, 2.32, 10.57], [8.04, 0.0, 11.84], [4.02, 2.32, 14.95], [6.03, 1.16, 16.22], [6.03, 1.16, 19.0], [4.02, 2.32, 20.28], [6.03, 1.16, 23.38], [-2.01, 10.43, 24.48], [0.84, 2.57, 28.39], [6.01, 1.8, 28.69], [4.03, 6.97, 6.5], [2.02, 5.81, 7.78], [2.01, 5.81, 10.57], [6.03, 3.48, 11.84], [2.01, 5.81, 14.95], [4.02, 4.64, 16.22], [4.02, 4.64, 19.0], [2.01, 5.81, 20.28], [4.02, 4.64, 23.38], [2.0, 3.48, 24.75], [1.97, 5.82, 26.59], [3.54, 3.68, 28.93], [8.05, 0.01, 6.5], [0.0, 9.29, 7.78], [0.0, 9.29, 10.57], [4.02, 6.97, 11.84], [0.0, 9.29, 14.95], [2.01, 8.13, 16.22], [2.01, 8.13, 19.0], [0.0, 9.29, 20.28], [2.01, 8.13, 23.38], [-0.01, 6.98, 24.7], [4.68, 0.1, 27.13], [2.63, 7.49, 28.92], [-2.01, 3.49, 6.5], [8.05, 2.33, 7.78], [8.04, 2.32, 10.57], [12.07, 0.0, 11.84], [8.04, 2.32, 14.95], [10.06, 1.16, 16.22], [10.06, 1.16, 19.0], [8.04, 2.32, 20.28], [10.06, 1.16, 23.38], [1.99, 10.4, 24.85], [6.2, 4.25, 27.3], [5.29, 10.46, 29.03], [-4.02, 6.97, 6.5], [6.04, 5.81, 7.78], [6.03, 5.81, 10.57], [10.06, 3.48, 11.84], [6.03, 5.81, 14.95], [8.04, 4.64, 16.22], [8.04, 4.64, 19.0], [6.03, 5.81, 20.28], [8.04, 4.64, 23.38], [6.03, 3.47, 24.59], [5.41, 6.77, 28.41], [8.67, 3.94, 28.94], [0.0, 0.01, 6.5], [4.03, 9.29, 7.78], [4.02, 9.29, 10.57], [8.04, 6.97, 11.84], [4.02, 9.29, 14.95], [6.03, 8.13, 16.22], [6.03, 8.13, 19.0], [4.02, 9.29, 20.28], [6.03, 8.13, 23.38], [4.04, 6.96, 24.73], [8.48, 0.33, 28.19], [-3.82, 7.07, 29.02], [7.82, 2.55, 41.56], [9.4, 2.73, 39.37], [8.76, 1.26, 38.29], [7.81, 2.54, 37.19], [9.39, 2.73, 35.11], [7.8, 2.52, 33.0], [8.75, 1.26, 31.86], [9.39, 2.76, 30.89], [0.51, 3.1, 41.56], [2.1, 3.28, 39.37], [1.46, 1.81, 38.29], [0.51, 3.09, 37.19], [2.1, 3.27, 35.09], [0.51, 3.09, 32.99], [1.46, 1.8, 31.87], [2.12, 3.29, 30.85], [-2.03, 4.2, 41.56], [-0.44, 4.38, 39.37], [-1.08, 2.91, 38.29], [-2.03, 4.19, 37.19], [-0.43, 4.38, 35.09], [-2.02, 4.19, 33.02], [-1.08, 2.9, 31.9], [-0.44, 4.4, 30.88], [7.5, 5.3, 41.56], [-2.98, 5.48, 39.37], [8.45, 4.01, 38.29], [7.49, 5.29, 37.19], [-2.98, 5.48, 35.11], [7.48, 5.28, 33.02], [8.45, 4.01, 31.97], [-3.03, 5.48, 30.82], [5.28, 3.65, 41.56], [6.86, 3.83, 39.37], [6.22, 2.36, 38.29], [5.27, 3.64, 37.19], [6.85, 3.82, 35.1], [5.28, 3.65, 32.97], [6.23, 2.38, 31.88], [6.93, 3.84, 30.83], [2.74, 4.75, 41.56], [4.32, 4.93, 39.37], [3.68, 3.46, 38.29], [2.73, 4.74, 37.19], [4.32, 4.92, 35.1], [2.72, 4.76, 32.99], [3.69, 3.46, 31.92], [4.29, 4.89, 30.85], [0.2, 5.85, 41.56], [1.78, 6.03, 39.37], [1.14, 4.56, 38.29], [0.19, 5.84, 37.19], [1.78, 6.03, 35.09], [0.2, 5.86, 32.99], [1.14, 4.57, 31.88], [1.77, 6.08, 30.76], [-2.34, 6.95, 41.56], [-0.76, 7.13, 39.37], [-1.4, 5.66, 38.29], [-2.35, 6.94, 37.19], [-0.75, 7.13, 35.11], [-2.31, 6.94, 33.03], [-1.41, 5.66, 31.9], [-0.75, 7.13, 30.76], [7.18, 8.05, 41.56], [-3.3, 8.23, 39.37], [8.13, 6.76, 38.29], [7.18, 8.04, 37.19], [-3.29, 8.23, 35.11], [7.17, 8.05, 33.06], [8.15, 6.76, 32.02], [-3.33, 8.21, 30.97], [4.64, 9.15, 41.56], [6.22, 9.33, 39.37], [5.59, 7.86, 38.29], [4.64, 9.14, 37.19], [6.21, 9.33, 35.11], [4.6, 9.11, 33.03], [5.6, 7.85, 31.94], [6.2, 9.34, 30.93], [4.96, 6.4, 41.56], [6.54, 6.58, 39.37], [5.91, 5.11, 38.29], [4.95, 6.39, 37.19], [6.53, 6.57, 35.11], [4.95, 6.38, 32.99], [5.92, 5.11, 31.85], [6.61, 6.61, 30.88], [2.42, 7.5, 41.56], [4.0, 7.68, 39.37], [3.37, 6.21, 38.29], [2.41, 7.49, 37.19], [3.99, 7.66, 35.1], [2.4, 7.5, 32.98], [3.36, 6.21, 31.89], [3.99, 7.66, 30.85], [-0.12, 8.6, 41.56], [1.46, 8.78, 39.37], [0.83, 7.31, 38.29], [-0.13, 8.59, 37.19], [1.47, 8.78, 35.09], [-0.09, 8.59, 32.99], [0.83, 7.32, 31.83], [1.45, 8.74, 30.65], [-2.66, 9.7, 41.56], [-1.08, 9.88, 39.37], [-1.71, 8.41, 38.29], [-2.67, 9.69, 37.19], [-1.07, 9.88, 35.09], [-2.65, 9.73, 33.01], [-1.71, 8.41, 31.95], [-1.06, 9.83, 30.9], [0.83, 0.35, 41.56], [2.41, 0.53, 39.37], [-4.25, 9.51, 38.29], [0.83, 0.34, 37.19], [2.42, 0.54, 35.11], [0.84, 0.36, 33.04], [-4.26, 9.53, 31.95], [2.39, 0.49, 30.82], [10.36, 1.45, 41.56], [-0.13, 1.63, 39.37], [11.3, 0.16, 38.29], [10.35, 1.44, 37.19], [-0.13, 1.64, 35.1], [10.33, 1.45, 33.01], [11.3, 0.14, 32.01], [-0.16, 1.56, 30.86], [2.1, 10.25, 41.56], [3.68, 10.43, 39.37], [3.05, 8.96, 38.29], [2.1, 10.24, 37.19], [3.67, 10.43, 35.1], [2.08, 10.23, 32.95], [3.05, 8.97, 31.86], [9.75, -0.01, 30.84], [5.6, 0.9, 41.56], [7.18, 1.08, 39.37], [0.51, 10.06, 38.29], [5.59, 0.89, 37.19], [7.17, 1.07, 35.09], [5.58, 0.9, 32.97], [0.51, 10.07, 31.87], [7.15, 1.1, 30.8], [3.05, 2.0, 41.56], [4.64, 2.18, 39.37], [4.0, 0.71, 38.29], [3.05, 1.99, 37.19], [4.64, 2.17, 35.08], [3.06, 1.99, 32.97], [3.99, 0.73, 31.82], [4.67, 2.2, 30.72]], "largest_force_eV_per_A": 0.113}, "notes_on_the_results": {"warnings": ["The joined cell has rearranged, moving an atom of Se in InSe by 2.5 Å, and another search could end elsewhere.", "The crystals have begun to react or mix, and the values include that. These atoms have lost at least half of their shortest bonds to their own crystal, and are bonded to the other: 1 Se of InSe (from In to Cr)."]}, "run_times": ["structure search with the learned potential PET-MAD and D3 (260 atoms): 445 s on 16 vCPUs (Intel Xeon).", "r²SCAN+rVV10 potentials and edges of a bulk crystal in our DFT code (4 atoms): 8 s on 16 vCPUs (Intel Xeon).", "HSE06 band edges of a bulk crystal in our DFT code (4 atoms): 13 s on 16 vCPUs (AMD EPYC).", "r²SCAN+rVV10 relaxation of a slab in our DFT code, 5 runs (108 to 260 atoms): 58 to 3,310 s each on 16 vCPUs (AMD EPYC, Intel Xeon).", "r²SCAN+rVV10 single point of a slab in our DFT code, 2 runs (260 atoms): 659 to 674 s each on 60 vCPUs (AMD EPYC).", "r²SCAN+rVV10 single point of a slab in our DFT code, 3 runs (108 to 152 atoms): 217 to 340 s each on 16 vCPUs (AMD EPYC, Intel Xeon)."]}